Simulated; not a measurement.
{"formula": "CsAtF2", "space_group": "R-3m", "property": "effective masses", "method": {"name": "r²SCAN without spin–orbit coupling or phonons, as the bare bands' conductivity masses, averaged over each edge's carriers at 300 K", "program": "The DFT code and BoltzTraP2 26.3.1"}, "notes": ["A carrier's mass is the harmonic mean over directions.", "The distance to the next band is the least at one k-point, among the states within 0.1 eV of the edge.", "Spin–orbit coupling on its heavy atoms can change the masses markedly.", "Spin–orbit coupling splits a degenerate valence top, and can make the holes' density-of-states mass lighter.", "Coordinates of k are in the reciprocal axes of the conventional cell.", "The remaining notes are on the crystal's structure and ground state.", "Nearly all the compounds of At from which the hull is built are copies of like elements' compounds, so a missing competing phase is likelier than usual.", "Spin–orbit coupling, left out unless a result names it, is strong in At. In our r²SCAN tests it raised four astatides' formation energies by 0.2 eV per At atom, lowered KAtF₄'s by as much, and narrowed the astatides' gaps by up to 0.9 eV.", "The gap of a halide in r²SCAN is typically 25 to 35% too narrow, by our tests.", "With spin–orbit coupling a gap in r²SCAN is usually too narrow, so it needn't be nearer the real one than the gap without."], "caution": "Some of these results are doubtful; see the notes after them.", "structure": {"cell": {"a": 4.901, "c": 19.593}, "sites": [["Cs", "3a", 0, 0, 0], ["At", "3b", 0, 0, 0.5], ["F", "6c", 0, 0, 0.3882]], "relaxed_in": "r²SCAN", "starting_structure": "a guess, made by putting other elements into another crystal's structure, with its cell estimated from like compounds, by learned potentials and a fit to DFT's volumes"}, "values": {"electron_mass_mₑ": 0.91, "electron_masses_by_direction_mₑ": {"in the ab plane": 1.1, "along c": 0.66}, "electron_density_of_states_mass_mₑ": 0.92, "effective_density_of_conduction_states_at_300_K_per_cm3": 2.2e+19, "conduction_bottom_at": "zone-boundary point k = (0, 0, 1.5)", "distance_to_the_next_conduction_band_eV": 2.46, "hole_mass_mₑ": 3.1, "hole_masses_by_direction_mₑ": {"in the ab plane": 2.1, "along c": 34}, "hole_density_of_states_mass_mₑ": 6.2, "effective_density_of_valence_states_at_300_K_per_cm3": 3.8e+20, "valence_top_at": "Γ", "distance_to_the_next_valence_band_eV": 0.0}, "ground_state": {"method": "r²SCAN", "program": "dft", "energy_above_hull_meV_per_atom": 4, "magnetic_order": "none"}, "notes_on_the_results": {"notes": ["Two bands meet at the valence top, to within 5 meV."], "on_the_method": {"known_error": "We have no test on bands as narrow as its holes', whose masses depend strongly on the functional, and whose real carriers often hop as small polarons."}}, "run_times": {"this_property": ["r²SCAN single point with band energies, 5 runs (4 atoms, 108 k-points): from 7 s (bands at 58 k-points) to 16 s (bands at 320 k-points) on 4 vCPUs (AMD EPYC), summing to 58 s.", "BoltzTraP2, band interpolation and Boltzmann transport (4 atoms, 3 bands, 385 irreducible k-points): 5 s on 4 vCPUs (AMD EPYC).", "Together these used 4.2 vCPU-minutes."]}}